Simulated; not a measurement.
{"series": "Ordered monolayers: R = octadecyl; bare Pd(111); 4.36 molecules per nm²", "what_changes": "the head", "about": "These values are gathered from the members' own records, and the series may have further members that aren't given here. A pair of members is compared in the methods that have both. The methods disagree on it if two put it in opposite orders, each by more than any stated margin, and it's otherwise too close to tell if one is within that margin. Signs are counted likewise. A percentage is null where the mean size is within the margin. Agreement between methods doesn't show that they're right.", "quantities": [{"quantity": "the energy of the equation, per molecule, in eV", "methods_and_checks": ["Plane-wave PAW DFT in VASP 6.6.1, at 0 K with no vibrations. rev-vdW-DF2 relaxed the structures, and r²SCAN+rVV10, optB88-vdW and BEEF-vdW are single points on those. These calculations missed our marks against measured monolayers, as their changes of work function are off by 69 to 87%, mostly too negative, and their energies are unchecked. A second, harder search of 55 random layers found a packing over 0.1 eV lower for 3 of them, by up to 0.3 eV (16%). It moved their changes of work function, which depend strongly on the packing, by about 0.14 eV (12%) on average, and by up to 1.6 eV."], "members": [{"member": "R–COOH → RCOO* + ½ H₂", "rev-vdW-DF2": -1.78, "r²SCAN+rVV10": -1.98, "optB88-vdW": -2.49, "BEEF-vdW": -1.13}, {"member": "R–NH₂ → RNH₂*", "rev-vdW-DF2": -2.36, "r²SCAN+rVV10": -2.5, "optB88-vdW": -2.98, "BEEF-vdW": -1.64}, {"member": "R–PO(OH)₂ → RPO₃H* + ½ H₂", "note": "A run with spin in rev-vdW-DF2, on the relaxations' k-points, kept 0.4 μB a cell, which the values leave out.", "rev-vdW-DF2": -2.4, "r²SCAN+rVV10": -2.69, "optB88-vdW": -3.14, "BEEF-vdW": -1.45}], "agreement": {"margin": 0.1, "all methods": {"on_each_member's_sign": {"agree": 3, "disagree": 0}, "on_each_pair's_order": {"agree": 2, "disagree": 1}}, "r²SCAN+rVV10 against rev-vdW-DF2": {"on_each_member's_sign": {"agree": 3, "disagree": 0}, "on_each_pair's_order": {"agree": 2, "disagree": 0, "too_close_to_tell": 1}, "mean_difference": -0.21, "mean_absolute_difference_as_percent_of_the_mean_size": 9.6, "mean_absolute_difference_in_changes_between_members_as_percent_of_their_mean_size": 24.2}, "optB88-vdW against rev-vdW-DF2": {"on_each_member's_sign": {"agree": 3, "disagree": 0}, "on_each_pair's_order": {"agree": 2, "disagree": 0, "too_close_to_tell": 1}, "mean_difference": -0.69, "mean_absolute_difference_as_percent_of_the_mean_size": 31.7, "mean_absolute_difference_in_changes_between_members_as_percent_of_their_mean_size": 19.4}, "BEEF-vdW against rev-vdW-DF2": {"on_each_member's_sign": {"agree": 3, "disagree": 0}, "on_each_pair's_order": {"agree": 2, "disagree": 0, "too_close_to_tell": 1}, "mean_difference": 0.773, "mean_absolute_difference_as_percent_of_the_mean_size": 35.5, "mean_absolute_difference_in_changes_between_members_as_percent_of_their_mean_size": 48.4}}}, {"quantity": "the change of work function, in eV", "methods_and_checks": ["Plane-wave PAW DFT in VASP 6.6.1, at 0 K with no vibrations. rev-vdW-DF2 relaxed the structures, and r²SCAN+rVV10, optB88-vdW and BEEF-vdW are single points on those. These calculations missed our marks against measured monolayers, as their changes of work function are off by 69 to 87%, mostly too negative, and their energies are unchecked. A second, harder search of 55 random layers found a packing over 0.1 eV lower for 3 of them, by up to 0.3 eV (16%). It moved their changes of work function, which depend strongly on the packing, by about 0.14 eV (12%) on average, and by up to 1.6 eV."], "members": [{"member": "R–COOH → RCOO* + ½ H₂", "rev-vdW-DF2": -1.21, "r²SCAN+rVV10": -1.11, "optB88-vdW": -1.14, "BEEF-vdW": -0.98}, {"member": "R–NH₂ → RNH₂*", "rev-vdW-DF2": -2.98, "r²SCAN+rVV10": -2.98, "optB88-vdW": -2.97, "BEEF-vdW": -2.87}, {"member": "R–PO(OH)₂ → RPO₃H* + ½ H₂", "note": "A run with spin in rev-vdW-DF2, on the relaxations' k-points, kept 0.4 μB a cell, which the values leave out.", "rev-vdW-DF2": -1.56, "r²SCAN+rVV10": -1.44, "optB88-vdW": -1.51, "BEEF-vdW": -1.32}], "agreement": {"margin": 0.3, "all methods": {"on_each_member's_sign": {"agree": 3, "disagree": 0}, "on_each_pair's_order": {"agree": 3, "disagree": 0}}, "r²SCAN+rVV10 against rev-vdW-DF2": {"on_each_member's_sign": {"agree": 3, "disagree": 0}, "on_each_pair's_order": {"agree": 3, "disagree": 0}, "mean_difference": 0.0733, "mean_absolute_difference_as_percent_of_the_mean_size": 3.8, "mean_absolute_difference_in_changes_between_members_as_percent_of_their_mean_size": 6.8}, "optB88-vdW against rev-vdW-DF2": {"on_each_member's_sign": {"agree": 3, "disagree": 0}, "on_each_pair's_order": {"agree": 3, "disagree": 0}, "mean_difference": 0.0433, "mean_absolute_difference_as_percent_of_the_mean_size": 2.3, "mean_absolute_difference_in_changes_between_members_as_percent_of_their_mean_size": 3.4}, "BEEF-vdW against rev-vdW-DF2": {"on_each_member's_sign": {"agree": 3, "disagree": 0}, "on_each_pair's_order": {"agree": 3, "disagree": 0}, "mean_difference": 0.193, "mean_absolute_difference_as_percent_of_the_mean_size": 10.1, "mean_absolute_difference_in_changes_between_members_as_percent_of_their_mean_size": 7.3}}}]}